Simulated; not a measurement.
{"material": "P-3m1 AgScSe₂(10-12) on Fm-3m Li₃Sb(111)", "family": "junctions of semiconductors and insulators", "design": {"substrate": "Li3Sb", "film": "AgScSe2", "fit": 1}, "method": "One abrupt interface between two stoichiometric slabs in vacuum, at 0 K, with the film strained to the substrate. Indices are on the axes of each space group's standard setting. Each crystal was relaxed beforehand in r²SCAN+rVV10 in VASP. The learned potential PET-MAD ranked its faces and endings, and with D3 chose the arrangement, and but for magnetic metals and some other magnets set the film's thinning and inner displacements and each slab's far face, which DFT holds as they are. r²SCAN+rVV10 in our DFT code (PAW, 480 eV, dipole correction) relaxed up to 6 Å on each side of the interface, and the same atoms of each slab alone, for up to three pairs of endings. The values are those of the pair with the highest work of separation less the cost of its two cuts, which is the potential's less what the bare slabs gain in DFT. Band edges are those of the unstrained bulk crystals in HSE06, plus any spin–orbit shift from r²SCAN in VASP, lined up by the atoms' potentials in each slab's middle, and followed to the interface along any field there.", "check_against_measurements": {"summary": "The valence offsets were compared with published measurements on 103 pairs, whatever face was measured, and the conduction offsets on 40, many of them derived from measured gaps. They were 0.91 and 0.93 eV off (root mean square). Half of the valence offsets were within 0.38 eV, but 19 missed by over 1 eV, and the worst by 3.9 eV. Sorted afterwards, those with a face that is said to be made neutral by a partly filled plane, or with a warning of a field, did no better than predicting no change, and those with a gap of over 6 eV were about 1.2 eV off. The work and the dipole are unchecked. About a fifth of the library was added after this comparison: most of its magnets, ordered alloys and semimetals, every crystal of over 24 atoms, and those with Pr, Nd or a noble gas.", "properties": {"valence offset": {"bar": "missed, with a mean error in a change of 0.92 eV, against a bar of 0.35 and 1.76 for predicting no change", "least_change_taken_as_resolved": "0.95 eV"}, "conduction offset": {"bar": "missed, with a mean error in a change of 0.70 eV, against a bar of 0.35 and 1.42 for predicting no change", "least_change_taken_as_resolved": "0.95 eV"}}}, "known_limit": "Our DFT code often warns that a k-mesh, which is shifted off Γ, lacks the crystal's symmetry. For 107 bulk crystals with that warning, the HSE06 gaps were within 0.1 eV of VASP's. Its effect on the slabs is untested.", "warnings": ["Nothing tests how far the two crystals would react in time, or whether this interface could be grown. Other faces, endings or oxygen contents can give very different values."], "caution": "Some of these results are doubtful; see the notes after them.", "substrate": {"formula": "Li3Sb", "space_group": "Fm-3m", "lattice_lengths_A": [6.526, 6.526, 6.526], "face": "(111)", "cells_in_the_ending": 2, "outer_planes_before_relaxing": "Li, Li₂ at 0.9 Å, Sb₂ at 1.9 Å, Li₂ at 2.8 Å", "on_the_relaxed_bare_face": "each element's outermost atom lies at a depth of 0.0 Å for Li and 1.2 Å for Sb", "hse06_gap_eV": 1.03, "r2scan_rvv10_gap_without_spin_orbit_coupling_eV": 1.08, "spin_orbit_coupling_included": true, "bare_ionisation_energy_eV": 2.84, "bare_electron_affinity_eV": 1.81}, "film": {"formula": "AgScSe2", "space_group": "P-3m1", "lattice_lengths_A": [3.885, 3.885, 6.591], "face": "(10-12)", "cells_in_the_ending": 1, "outer_planes_before_relaxing": "Se, AgSc at 0.3 Å, Se at 0.6 Å, Se at 2.4 Å", "on_the_relaxed_bare_face": "each element's outermost atom lies at a depth of 0.0 Å for Se, 0.5 Å for Sc and 0.8 Å for Ag", "note": "The lattice lengths are the unstrained crystal's, and the bare levels the strained film's.", "hse06_gap_eV": 1.35, "r2scan_rvv10_gap_without_spin_orbit_coupling_eV": 0.91, "spin_orbit_coupling_included": true, "bare_ionisation_energy_eV": 5.45, "bare_electron_affinity_eV": 4.1}, "fit": "2 cells of AgScSe₂(10-12) on 4 of Li₃Sb(111), with [1-210] along [11-2], in 73.8 Å² and 176 atoms; the film is strained by +2.9% and −2.0% in the plane and +0.3% along its normal", "values": {"valence_offset_eV": -1.0, "conduction_offset_eV": -0.68, "work_of_separation_J_per_m2": 0.9, "shortest_distance_across_A": 2.45, "interface_dipole_eV": 1.61, "alignment": "staggered (type II), with the lower conduction edge in AgScSe₂ and the higher valence edge in Li₃Sb"}, "standard_errors": {"valence_offset_eV": 0.2, "conduction_offset_eV": 0.2, "interface_dipole_eV": 0.2}, "definitions": {"valence_offset_eV": "The film's valence edge less the substrate's.", "conduction_offset_eV": "The film's conduction edge less the substrate's.", "work_of_separation_J_per_m2": "The energy to part the interface into two relaxed slabs, with the film still strained.", "shortest_distance_across_A": "The shortest distance between an atom of the substrate and one of the film.", "interface_dipole_eV": "How far joining raises the film's levels against the substrate's, from where a common vacuum level puts them.", "standard_errors": "Rough allowances for tied endings, a field in a slab, charge in r²SCAN's bands or a semimetal's gap on the k-mesh. They aren't statistical, and leave out the method's own error."}, "search": ["the learned potential PET-MAD, with D3's dispersion, relaxed 32 placings, and has a work of separation of 1.03 J/m² for this one", "Li₃Sb(111) is made neutral by a partly filled outer plane, and ends, before relaxing and in 2 cells of its face, in Li, Li₂ at 0.9 Å, Sb₂ at 1.9 Å, Li₂ at 2.8 Å", "AgScSe₂ ends, before relaxing and in one cell of its face, in Se, AgSc at 0.3 Å, Se at 0.6 Å, Se at 2.4 Å"], "other_endings": [], "bonding": "shortest distance across 2.45 Å (Se–Li, the film's atom first); contacts within 1.17 times their covalent radii and 0.7 Å of both atoms' shortest: Se–Li 9.5 per nm² at 2.45–2.67 Å, Ag–Li 8.1 per nm² at 2.60–3.16 Å, Ag–Sb 2.7 per nm² at 2.74–2.75 Å, Sc–Li 2.7 per nm² at 3.14–3.29 Å, Sc–Sb 1.4 per nm² at 3.29 Å", "structure": {"cell_A": [[-6.922, -3.996, 0.0], [4.614, -7.992, 0.0], [0.0, 0.0, 60.48]], "symbols": "Li Li Li Sb Sb Li Li Li Li Li Li Sb Sb Li Li Li Li Li Li Sb Sb Li Li Li Li Li Li Sb Sb Li Li Li Li Li Li Sb Sb Li Li Li Li Li Li Sb Sb Li Li Li Li Li Li Sb Sb Li Li Li Li Li Li Sb Sb Li Li Li Li Li Li Sb Sb Li Li Li Li Li Li Sb Sb Li Li Li Li Li Li Sb Sb Li Li Li Li Li Li Sb Sb Li Li Li Se Ag Sc Se Se Ag Sc Se Se Ag Sc Se Se Ag Sc Se Se Ag Sc Se Se Ag Sc Se Se Ag Sc Se Se Ag Sc Se Se Ag Sc Se Se Ag Sc Se Se Ag Sc Se Se Ag Sc Se Se Ag Sc Se Se Ag Sc Se Se Ag Sc Se Se Ag Sc Se Se Ag Sc Se Se Ag Sc Se Se Ag Sc Se Se Ag Sc Se", "substrate_atoms": 96, "positions_from_the_learned_potential_A": [[2.29, -4.01, 7.74], [-4.47, -2.59, 8.16], [-0.17, -2.77, 8.27], [0.05, -5.3, 9.15], [-4.69, -5.37, 8.89], [-4.6, -7.99, 10.18], [-2.35, -4.03, 9.77], [-2.2, -6.62, 11.03], [-0.09, -2.72, 10.98], [0.02, -5.32, 11.94], [-4.63, -5.34, 11.84], [2.31, -4.0, 12.84], [-2.31, -4.0, 12.84], [-2.31, -6.66, 13.79], [0.0, -2.66, 13.79], [-2.31, -1.33, 14.73], [-4.61, -5.33, 14.73], [2.31, -4.0, 15.67], [-2.31, -4.0, 15.67], [-2.31, -6.66, 16.61], [0.0, -2.66, 16.61], [-2.31, -1.33, 17.55], [-4.61, -5.33, 17.55], [2.31, -4.0, 18.5], [-2.31, -4.0, 18.5], [-2.31, -6.66, 19.44], [0.0, -2.66, 19.44], [-2.31, -1.33, 20.38], [-4.61, -5.33, 20.38], [2.31, -4.0, 21.32], [-2.31, -4.0, 21.32], [-4.61, -2.66, 22.26], [0.0, -2.66, 22.26], [-2.31, -1.33, 23.21], [-4.61, -5.33, 23.21], [-4.55, -7.97, 24.11], [-2.37, -3.97, 24.08], [-0.02, -10.63, 25.09], [-0.01, -2.88, 25.05], [-2.11, -1.23, 25.94], [-4.75, -5.5, 26.01], [2.32, -4.03, 27.01], [-2.44, -3.87, 26.87], [-0.18, -10.38, 27.94], [0.05, -2.72, 27.76], [-2.26, -1.49, 28.65], [-4.75, -5.17, 28.89], [-1.5, -4.17, 29.48], [-0.01, -0.01, 7.74], [-2.16, -6.58, 8.16], [2.13, -6.77, 8.27], [-2.26, -1.31, 9.15], [-2.38, -9.37, 8.89], [-6.91, -3.99, 10.18], [-0.04, -8.02, 9.77], [-4.51, -2.62, 11.03], [2.21, -6.72, 10.98], [-2.28, -1.32, 11.94], [-2.32, -9.34, 11.84], [-0.0, -0.0, 12.84], [0.0, -7.99, 12.84], [-4.61, -2.66, 13.79], [2.31, -6.66, 13.79], [0.0, -5.33, 14.73], [-2.31, -9.32, 14.73], [-0.0, -0.0, 15.67], [0.0, -7.99, 15.67], [-4.61, -2.66, 16.61], [2.31, -6.66, 16.61], [0.0, -5.33, 17.55], [-2.31, -9.32, 17.55], [0.0, 0.0, 18.5], [0.0, -7.99, 18.5], [-4.61, -2.66, 19.44], [2.31, -6.66, 19.44], [0.0, -5.33, 20.38], [-2.31, -9.32, 20.38], [0.0, 0.0, 21.32], [0.0, -7.99, 21.32], [-2.31, -6.66, 22.26], [2.31, -6.66, 22.26], [0.0, -5.33, 23.21], [-2.31, -9.32, 23.21], [-0.01, -0.02, 24.16], [-0.01, -8.01, 24.0], [-2.22, -6.6, 25.06], [2.17, -6.6, 25.02], [-0.02, -5.32, 27.06], [-2.4, -9.54, 26.03], [-6.88, -4.03, 27.18], [-0.03, -7.99, 26.63], [-2.39, -6.5, 27.89], [2.29, -6.8, 27.78], [1.49, -5.3, 29.97], [-2.61, -9.23, 28.84], [-0.01, -7.64, 29.05], [-0.07, -10.66, 52.74], [-1.53, -8.12, 52.14], [-2.05, -3.22, 52.29], [-2.85, -5.83, 52.38], [0.5, -7.65, 50.36], [-0.88, -5.25, 50.25], [-0.31, -10.24, 50.12], [-2.26, -2.85, 49.73], [-2.41, -6.59, 48.03], [-3.79, -4.2, 47.72], [0.24, -7.19, 47.72], [-0.57, -9.79, 47.41], [-5.31, -5.55, 45.67], [1.37, -9.15, 45.36], [-2.67, -6.15, 45.36], [-0.02, -6.75, 45.05], [-0.15, -10.51, 43.31], [-1.54, -8.11, 43.0], [-2.11, -3.11, 43.0], [-2.93, -5.71, 42.69], [-3.06, -9.47, 40.95], [-0.98, -5.07, 40.64], [-0.41, -10.07, 40.64], [-2.37, -2.67, 40.33], [-2.5, -6.43, 38.59], [-3.89, -4.03, 38.28], [0.15, -7.03, 38.28], [-0.67, -9.63, 37.97], [-5.41, -5.39, 36.23], [1.28, -8.99, 35.92], [-2.76, -5.99, 35.92], [-0.13, -6.58, 35.62], [-0.24, -10.33, 33.82], [-1.65, -7.98, 33.56], [-2.21, -2.95, 33.59], [-2.99, -5.52, 33.17], [-3.15, -9.25, 31.33], [-2.15, -6.54, 30.62], [-0.39, -10.01, 31.14], [-2.38, -2.41, 30.98], [3.39, -8.66, 52.74], [1.93, -6.12, 52.14], [-5.51, -5.22, 52.29], [0.61, -3.83, 52.38], [-2.96, -9.65, 50.36], [-4.34, -7.25, 50.25], [3.15, -8.25, 50.12], [-5.72, -4.85, 49.73], [1.05, -4.6, 48.03], [-0.33, -2.2, 47.72], [-3.22, -9.19, 47.72], [2.89, -7.79, 47.41], [-1.85, -3.56, 45.67], [-2.09, -11.15, 45.36], [0.79, -4.15, 45.36], [-3.48, -8.75, 45.05], [3.31, -8.51, 43.31], [1.93, -6.11, 43.0], [-5.57, -5.11, 43.0], [0.53, -3.71, 42.69], [0.41, -7.47, 40.95], [-4.44, -7.07, 40.64], [3.05, -8.07, 40.64], [-5.84, -4.67, 40.33], [0.96, -4.43, 38.59], [-0.43, -2.03, 38.28], [-3.32, -9.03, 38.28], [2.79, -7.63, 37.97], [-1.95, -3.39, 36.23], [-2.18, -10.98, 35.92], [0.7, -3.99, 35.92], [-3.57, -8.57, 35.59], [3.21, -8.3, 33.91], [1.77, -5.96, 33.61], [-5.66, -4.94, 33.61], [0.39, -3.56, 33.26], [0.33, -7.26, 31.45], [-4.74, -6.96, 31.43], [2.98, -7.86, 31.35], [-5.98, -4.5, 30.97]], "relaxed_positions_A": [[2.29, -4.01, 7.74], [-4.47, -2.59, 8.16], [-0.17, -2.77, 8.27], [0.05, -5.3, 9.15], [-4.69, -5.37, 8.89], [-4.6, -7.99, 10.18], [-2.35, -4.03, 9.77], [-2.2, -6.62, 11.03], [-0.09, -2.72, 10.98], [0.02, -5.32, 11.94], [-4.63, -5.34, 11.84], [2.31, -4.0, 12.84], [-2.31, -4.0, 12.84], [-2.31, -6.66, 13.79], [0.0, -2.66, 13.79], [-2.31, -1.33, 14.73], [-4.61, -5.33, 14.73], [2.31, -4.0, 15.67], [-2.31, -4.0, 15.67], [-2.31, -6.66, 16.61], [0.0, -2.66, 16.61], [-2.31, -1.33, 17.55], [-4.61, -5.33, 17.55], [2.31, -4.0, 18.5], [-2.31, -4.0, 18.5], [-2.31, -6.66, 19.44], [0.0, -2.66, 19.44], [-2.31, -1.33, 20.38], [-4.61, -5.33, 20.38], [2.31, -4.0, 21.32], [-2.31, -4.0, 21.32], [-4.61, -2.66, 22.26], [0.0, -2.66, 22.26], [-2.31, -1.33, 23.21], [-4.61, -5.33, 23.21], [-4.54, -7.98, 24.14], [-2.35, -3.97, 24.16], [-0.02, -10.64, 25.1], [0.01, -2.86, 25.09], [-2.26, -1.17, 25.88], [-4.66, -5.49, 25.98], [2.38, -4.07, 27.03], [-2.45, -3.87, 26.98], [-0.16, -10.37, 27.98], [0.12, -2.79, 27.91], [-2.27, -1.5, 28.67], [-4.69, -5.03, 28.9], [-1.5, -4.39, 29.65], [-0.01, -0.01, 7.74], [-2.16, -6.58, 8.16], [2.13, -6.77, 8.27], [-2.26, -1.31, 9.15], [-2.38, -9.37, 8.89], [-6.91, -3.99, 10.18], [-0.04, -8.02, 9.77], [-4.51, -2.62, 11.03], [2.21, -6.72, 10.98], [-2.28, -1.32, 11.94], [-2.32, -9.34, 11.84], [0.0, 0.0, 12.84], [0.0, -7.99, 12.84], [-4.61, -2.66, 13.79], [2.31, -6.66, 13.79], [0.0, -5.33, 14.73], [-2.31, -9.32, 14.73], [0.0, 0.0, 15.67], [0.0, -7.99, 15.67], [-4.61, -2.66, 16.61], [2.31, -6.66, 16.61], [0.0, -5.33, 17.55], [-2.31, -9.32, 17.55], [0.0, 0.0, 18.5], [0.0, -7.99, 18.5], [-4.61, -2.66, 19.44], [2.31, -6.66, 19.44], [0.0, -5.33, 20.38], [-2.31, -9.32, 20.38], [0.0, 0.0, 21.32], [0.0, -7.99, 21.32], [-2.31, -6.66, 22.26], [2.31, -6.66, 22.26], [0.0, -5.33, 23.21], [-2.31, -9.32, 23.21], [-0.01, -0.05, 24.23], [-0.01, -8.02, 24.05], [-2.22, -6.62, 25.07], [2.17, -6.59, 25.05], [-0.01, -5.36, 27.04], [-2.38, -9.57, 26.02], [-6.88, -4.06, 27.22], [-0.05, -8.01, 26.7], [-2.42, -6.51, 27.96], [2.3, -6.82, 27.86], [1.58, -5.36, 30.04], [-2.57, -9.25, 28.89], [-0.07, -7.57, 29.12], [0.03, -10.64, 52.72], [-1.44, -8.1, 52.12], [-1.96, -3.2, 52.27], [-2.76, -5.81, 52.36], [0.6, -7.63, 50.34], [-0.79, -5.23, 50.23], [-0.21, -10.22, 50.09], [-2.17, -2.83, 49.71], [-2.31, -6.57, 48.01], [-3.7, -4.18, 47.7], [0.34, -7.17, 47.7], [-0.48, -9.77, 47.39], [-5.22, -5.53, 45.65], [1.47, -9.13, 45.34], [-2.57, -6.13, 45.34], [0.08, -6.73, 45.03], [-0.05, -10.49, 43.29], [-1.44, -8.09, 42.98], [-2.02, -3.09, 42.98], [-2.83, -5.69, 42.67], [-2.96, -9.45, 40.93], [-0.89, -5.05, 40.62], [-0.31, -10.05, 40.62], [-2.28, -2.65, 40.31], [-2.41, -6.41, 38.57], [-3.8, -4.01, 38.26], [0.24, -7.01, 38.26], [-0.57, -9.61, 37.95], [-5.32, -5.37, 36.21], [1.37, -8.97, 35.9], [-2.67, -5.97, 35.9], [-0.03, -6.56, 35.6], [-0.15, -10.3, 33.89], [-1.56, -7.89, 33.49], [-2.12, -2.94, 33.58], [-2.95, -5.5, 33.17], [-3.08, -9.26, 31.44], [-2.93, -6.66, 30.66], [-0.36, -9.89, 31.23], [-2.35, -2.4, 31.0], [3.49, -8.64, 52.72], [2.02, -6.1, 52.12], [-5.42, -5.2, 52.27], [0.7, -3.81, 52.36], [-2.86, -9.63, 50.34], [-4.25, -7.23, 50.23], [3.25, -8.23, 50.09], [-5.63, -4.83, 49.71], [1.15, -4.58, 48.01], [-0.24, -2.18, 47.7], [-3.12, -9.17, 47.7], [2.98, -7.77, 47.39], [-1.76, -3.54, 45.65], [-1.99, -11.13, 45.34], [0.89, -4.13, 45.34], [-3.39, -8.73, 45.03], [3.41, -8.49, 43.29], [2.02, -6.09, 42.98], [-5.48, -5.09, 42.98], [0.63, -3.69, 42.67], [0.5, -7.45, 40.93], [-4.35, -7.05, 40.62], [3.15, -8.05, 40.62], [-5.74, -4.65, 40.31], [1.05, -4.41, 38.57], [-0.33, -2.01, 38.26], [-3.22, -9.01, 38.26], [2.89, -7.61, 37.95], [-1.85, -3.37, 36.21], [-2.09, -10.96, 35.9], [0.79, -3.97, 35.9], [-3.47, -8.55, 35.59], [3.29, -8.3, 33.93], [1.88, -5.88, 33.55], [-5.56, -4.93, 33.57], [0.53, -3.52, 33.2], [0.36, -7.23, 31.5], [-6.14, -6.94, 30.57], [3.01, -7.83, 31.36], [-5.92, -4.34, 31.03]], "largest_force_eV_per_A": 0.052}, "notes_on_the_results": {"warnings": ["Li₃Sb's bare levels, and so the dipole, are those of its partly filled plane, and may be far from a real surface's. So may the line-up, where the crystals hardly bond.", "In r²SCAN's narrower gaps the two crystals' bands overlap, so charge that passes between them may make the offsets too small.", "The joined cell has rearranged, moving an atom of Li in Li₃Sb by 2.0 Å and an atom of Ag in AgScSe₂ by 2.7 Å, and another search could end elsewhere.", "Alone, the slab of Li₃Sb has rearranged, moving an atom of Li by 2.4 Å. Its bare levels are that slab's, and the work is measured against it.", "Alone, the slab of AgScSe₂ has rearranged, moving an atom of Ag by 2.6 Å. Its bare levels are that slab's, and the work is measured against it."]}, "run_times": ["structure search with the learned potential PET-MAD and D3 (176 atoms): 343 s on 16 vCPUs (AMD EPYC).", "r²SCAN+rVV10 potentials and edges of a bulk crystal in our DFT code, 2 runs (4 atoms): 3 to 6 s each on 16 vCPUs (AMD EPYC).", "HSE06 band edges of a bulk crystal in our DFT code, 2 runs (4 atoms): 6 to 14 s each on 16 vCPUs (AMD EPYC).", "r²SCAN+rVV10 relaxation of a slab in our DFT code, 3 runs (80 to 176 atoms): 63 to 1,039 s each on 16 vCPUs (Intel Xeon).", "r²SCAN+rVV10 single point of a slab in our DFT code, 3 runs (80 to 176 atoms): 54 to 608 s each on 16 vCPUs (Intel Xeon)."]}